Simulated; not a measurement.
{"material": "P-31m BaSb₂O₆(11-20) on Cmce LaOS(201)", "family": "junctions of semiconductors and insulators", "design": {"substrate": "LaOS", "film": "BaSb2O6", "fit": 1}, "method": "One abrupt interface between two stoichiometric slabs in vacuum, at 0 K, with the film strained to the substrate. Indices are on the axes of each space group's standard setting. Each crystal was relaxed beforehand in r²SCAN+rVV10 in VASP. The learned potential PET-MAD ranked its faces and endings, and with D3 chose the arrangement, and but for magnetic metals and some other magnets set the film's thinning and inner displacements and each slab's far face, which DFT holds as they are. r²SCAN+rVV10 in our DFT code (PAW, 480 eV, dipole correction) relaxed up to 6 Å on each side of the interface, and the same atoms of each slab alone, for up to three pairs of endings. The values are those of the pair with the highest work of separation less the cost of its two cuts, which is the potential's less what the bare slabs gain in DFT. Band edges are those of the unstrained bulk crystals in HSE06, plus any spin–orbit shift from r²SCAN in VASP, lined up by the atoms' potentials in each slab's middle, and followed to the interface along any field there.", "check_against_measurements": {"summary": "The valence offsets were compared with published measurements on 103 pairs, whatever face was measured, and the conduction offsets on 40, many of them derived from measured gaps. They were 0.91 and 0.93 eV off (root mean square). Half of the valence offsets were within 0.38 eV, but 19 missed by over 1 eV, and the worst by 3.9 eV. Sorted afterwards, those with a face that is said to be made neutral by a partly filled plane, or with a warning of a field, did no better than predicting no change, and those with a gap of over 6 eV were about 1.2 eV off. The work and the dipole are unchecked. About a fifth of the library was added after this comparison: most of its magnets, ordered alloys and semimetals, every crystal of over 24 atoms, and those with Pr, Nd or a noble gas.", "properties": {"valence offset": {"bar": "missed, with a mean error in a change of 0.92 eV, against a bar of 0.35 and 1.76 for predicting no change", "least_change_taken_as_resolved": "0.95 eV"}, "conduction offset": {"bar": "missed, with a mean error in a change of 0.70 eV, against a bar of 0.35 and 1.42 for predicting no change", "least_change_taken_as_resolved": "0.95 eV"}}}, "known_limit": "Our DFT code often warns that a k-mesh, which is shifted off Γ, lacks the crystal's symmetry. For 107 bulk crystals with that warning, the HSE06 gaps were within 0.1 eV of VASP's. Its effect on the slabs is untested.", "warnings": ["Nothing tests how far the two crystals would react in time, or whether this interface could be grown. Other faces, endings or oxygen contents can give very different values."], "caution": "Some of these results are doubtful; see the notes after them.", "substrate": {"formula": "LaOS", "space_group": "Cmce", "lattice_lengths_A": [13.189, 5.927, 5.923], "face": "(201)", "cells_in_the_ending": 1, "outer_planes_before_relaxing": "O, LaS at 0.4 Å, LaS at 1.8 Å, O₂ at 2.2 Å (the cut goes through a plane of O₂, and leaves it partly filled, with O)", "on_the_relaxed_bare_face": "each element's outermost atom lies at a depth of 0.0 Å for S, 0.1 Å for O and 0.4 Å for La", "hse06_gap_eV": 2.51, "r2scan_rvv10_gap_without_spin_orbit_coupling_eV": 1.82, "spin_orbit_coupling_included": true, "bare_ionisation_energy_eV": 4.65, "bare_electron_affinity_eV": 2.14}, "film": {"formula": "BaSb2O6", "space_group": "P-31m", "lattice_lengths_A": [5.313, 5.313, 5.758], "face": "(11-20)", "cells_in_the_ending": 1, "outer_planes_before_relaxing": "O₂, O at 0.4 Å, BaSb₂ at 1.0 Å, O at 1.6 Å", "on_the_relaxed_bare_face": "each element's outermost atom lies at a depth of 0.0 Å for O, 1.1 Å for Sb and 1.1 Å for Ba", "note": "The lattice lengths are the unstrained crystal's, and the bare levels the strained film's.", "hse06_gap_eV": 4.87, "r2scan_rvv10_gap_without_spin_orbit_coupling_eV": 3.77, "spin_orbit_coupling_included": true, "bare_ionisation_energy_eV": 8.58, "bare_electron_affinity_eV": 3.71}, "fit": "2 cells of BaSb₂O₆(11-20) on 2 of LaOS(201), with [0001] along [010], in 105.1 Å² and 234 atoms; the film is strained by +2.9% and −3.7% in the plane and +1.1% along its normal", "values": {"valence_offset_eV": -3.45, "conduction_offset_eV": -1.1, "work_of_separation_J_per_m2": 1.56, "shortest_distance_across_A": 1.96, "interface_dipole_eV": 0.48, "alignment": "staggered (type II), with the lower conduction edge in BaSb₂O₆ and the higher valence edge in LaOS"}, "standard_errors": {}, "definitions": {"valence_offset_eV": "The film's valence edge less the substrate's.", "conduction_offset_eV": "The film's conduction edge less the substrate's.", "work_of_separation_J_per_m2": "The energy to part the interface into two relaxed slabs, with the film still strained.", "shortest_distance_across_A": "The shortest distance between an atom of the substrate and one of the film.", "interface_dipole_eV": "How far joining raises the film's levels against the substrate's, from where a common vacuum level puts them."}, "search": ["the learned potential PET-MAD, with D3's dispersion, relaxed 32 placings, and has a work of separation of 1.58 J/m² for this one", "LaOS ends, before relaxing and in one cell of its face, in O, LaS at 0.4 Å, LaS at 1.8 Å, O₂ at 2.2 Å (the cut goes through a plane of O₂, and leaves it partly filled, with O)", "BaSb₂O₆ ends, before relaxing and in one cell of its face, in O₂, O at 0.4 Å, BaSb₂ at 1.0 Å, O at 1.6 Å"], "other_endings": [], "bonding": "shortest distance across 1.96 Å (Sb–O, the film's atom first); contacts within 1.17 times their covalent radii and 0.7 Å of both atoms' shortest: Sb–O 1.9 per nm² at 1.96–1.97 Å, O–La 9.5 per nm² at 2.29–2.91 Å, Sb–S 1.0 per nm² at 2.70 Å, Ba–S 2.9 per nm² at 3.16–3.40 Å", "structure": {"cell_A": [[5.927, 0.0, 0.0], [0.0, 17.728, 0.0], [0.0, 0.0, 51.84]], "symbols": "O La S S La O O La S S La O O La S S La O O La S S La O O La S S La O O La S S La O O La S S La O O La S S La O O La S S La O O La S S La O O La S S La O O La S S La O O La S S La O O La S S La O O La S S La O O La S S La O O La S S La O O La S S La O O O O Ba Sb Sb O O O O O O Ba Sb Sb O O O O O O Ba Sb Sb O O O O O O Ba Sb Sb O O O O O O Ba Sb Sb O O O O O O Ba Sb Sb O O O O O O Ba Sb Sb O O O O O O Ba Sb Sb O O O O O O Ba Sb Sb O O O O O O Ba Sb Sb O O O O O O Ba Sb Sb O O O O O O Ba Sb Sb O O O O O O Ba Sb Sb O O O O O O Ba Sb Sb O O O", "substrate_atoms": 108, "positions_from_the_learned_potential_A": [[1.78, 4.88, 6.76], [0.29, 3.35, 7.16], [4.67, 0.84, 6.66], [3.1, 9.41, 8.19], [2.88, 5.38, 8.55], [1.63, 3.46, 9.05], [4.57, 3.62, 8.78], [3.19, 1.59, 9.21], [0.79, 7.49, 9.43], [5.17, 6.52, 10.5], [0.09, 3.4, 10.83], [1.58, 1.47, 11.06], [4.52, 1.61, 11.14], [2.97, 8.54, 11.41], [2.23, 5.52, 11.63], [3.7, 4.49, 12.74], [2.96, 1.43, 12.97], [4.41, 8.43, 13.29], [1.45, 8.43, 13.29], [5.93, 6.57, 13.6], [0.74, 3.5, 13.84], [5.19, 2.51, 14.94], [2.96, 8.31, 15.18], [4.48, 6.45, 15.49], [1.51, 6.45, 15.49], [2.96, 4.59, 15.81], [2.22, 1.52, 16.04], [3.7, 0.53, 17.14], [5.93, 6.34, 17.38], [4.41, 4.47, 17.69], [1.45, 4.47, 17.69], [5.93, 2.61, 18.01], [3.7, 8.41, 18.24], [2.22, 7.42, 19.35], [2.96, 4.36, 19.58], [4.48, 2.49, 19.9], [1.51, 2.49, 19.9], [2.96, 0.63, 20.21], [5.19, 6.43, 20.45], [0.81, 5.46, 21.49], [5.89, 2.37, 21.79], [4.29, 0.55, 22.13], [1.32, 0.46, 22.05], [3.16, 7.56, 22.42], [3.79, 4.49, 22.66], [2.27, 3.36, 23.56], [2.71, 0.43, 24.02], [1.97, 7.49, 24.36], [4.98, 7.32, 24.17], [0.69, 5.53, 24.53], [5.28, 2.65, 24.81], [0.52, 1.27, 25.88], [3.89, 7.19, 26.15], [2.3, 5.53, 26.36], [4.74, 13.74, 6.76], [3.26, 12.21, 7.16], [1.7, 9.71, 6.66], [0.14, 0.54, 8.19], [5.84, 14.24, 8.55], [4.6, 12.33, 9.05], [1.6, 12.49, 8.78], [0.23, 10.46, 9.21], [3.75, 16.35, 9.43], [2.21, 15.38, 10.5], [3.06, 12.27, 10.83], [4.54, 10.33, 11.06], [1.56, 10.48, 11.14], [0.01, 17.4, 11.41], [5.19, 14.38, 11.63], [0.74, 13.36, 12.74], [5.93, 10.29, 12.97], [1.45, 17.29, 13.29], [4.41, 17.29, 13.29], [2.96, 15.43, 13.6], [3.7, 12.37, 13.84], [2.22, 11.38, 14.94], [5.93, 17.18, 15.18], [1.51, 15.31, 15.49], [4.48, 15.31, 15.49], [5.93, 13.45, 15.81], [5.19, 10.39, 16.04], [0.74, 9.4, 17.14], [2.96, 15.2, 17.38], [1.45, 13.34, 17.69], [4.41, 13.34, 17.69], [2.96, 11.47, 18.01], [0.74, 17.27, 18.24], [5.19, 16.28, 19.35], [5.93, 13.22, 19.58], [1.51, 11.36, 19.9], [4.48, 11.36, 19.9], [5.93, 9.49, 20.21], [2.22, 15.29, 20.45], [3.64, 14.21, 21.56], [3.01, 11.24, 21.8], [1.53, 9.36, 22.1], [4.54, 9.44, 22.16], [5.69, 16.36, 22.39], [0.58, 13.12, 22.61], [4.95, 12.38, 23.84], [0.23, 9.39, 24.07], [4.01, 16.19, 24.18], [1.07, 16.2, 24.25], [2.41, 14.37, 24.52], [2.27, 11.34, 24.76], [3.32, 10.08, 26.01], [5.12, 16.27, 26.17], [3.48, 14.6, 26.63], [2.6, 1.68, 45.18], [2.61, 13.75, 45.17], [3.15, 16.58, 44.42], [4.34, 12.14, 44.08], [1.91, 15.06, 44.09], [1.91, 0.37, 44.09], [0.61, 16.58, 44.12], [0.45, 14.02, 43.1], [0.45, 1.41, 43.1], [2.75, 14.89, 42.31], [2.75, 0.54, 42.32], [2.6, 12.15, 42.07], [4.68, 16.58, 41.72], [1.48, 1.77, 41.41], [1.48, 13.66, 41.41], [0.3, 12.15, 40.87], [0.35, 0.53, 40.37], [0.34, 14.9, 40.37], [2.61, 1.61, 39.76], [2.61, 13.82, 39.76], [2.61, 16.58, 39.36], [4.44, 12.15, 38.72], [1.48, 15.08, 38.72], [1.48, 0.35, 38.72], [0.35, 16.58, 38.07], [0.35, 13.82, 37.68], [0.35, 1.62, 37.68], [2.61, 14.91, 37.07], [2.61, 0.52, 37.07], [2.61, 12.15, 36.67], [4.44, 16.58, 36.03], [1.48, 1.78, 36.03], [1.48, 13.65, 36.03], [0.35, 12.15, 35.39], [0.35, 0.52, 34.99], [0.35, 14.91, 34.99], [2.61, 1.61, 34.38], [2.61, 13.82, 34.38], [2.61, 16.58, 33.99], [4.44, 12.15, 33.34], [1.48, 15.08, 33.34], [1.48, 0.35, 33.34], [0.35, 16.58, 32.7], [0.33, 13.9, 32.21], [0.33, 1.54, 32.19], [2.67, 14.91, 31.73], [2.66, 0.53, 31.73], [2.57, 12.12, 31.4], [4.61, 16.57, 30.82], [1.57, 1.78, 30.63], [1.57, 13.65, 30.65], [0.42, 12.18, 29.95], [0.76, 0.47, 29.37], [0.67, 14.97, 29.45], [3.03, 1.66, 29.21], [2.86, 13.64, 29.12], [3.19, 16.45, 28.67], [4.44, 3.29, 27.78], [2.01, 14.94, 27.91], [2.25, 0.33, 28.0], [1.25, 16.64, 27.13], [0.75, 14.17, 26.66], [3.49, 0.58, 26.55], [2.6, 10.55, 45.18], [2.61, 4.88, 45.17], [3.15, 7.72, 44.42], [4.34, 3.28, 44.08], [1.91, 6.2, 44.09], [1.91, 9.23, 44.09], [0.61, 7.71, 44.12], [0.45, 5.16, 43.1], [0.45, 10.27, 43.1], [2.75, 6.03, 42.31], [2.75, 9.4, 42.32], [2.6, 3.28, 42.07], [4.68, 7.72, 41.72], [1.48, 10.63, 41.41], [1.48, 4.8, 41.41], [0.3, 3.28, 40.87], [0.35, 9.39, 40.37], [0.34, 6.04, 40.37], [2.61, 10.48, 39.76], [2.61, 4.96, 39.76], [2.61, 7.72, 39.36], [4.44, 3.28, 38.72], [1.48, 6.22, 38.72], [1.48, 9.22, 38.72], [0.35, 7.72, 38.07], [0.35, 4.95, 37.68], [0.35, 10.48, 37.68], [2.61, 6.05, 37.07], [2.61, 9.39, 37.07], [2.61, 3.28, 36.67], [4.44, 7.72, 36.03], [1.48, 10.65, 36.03], [1.48, 4.79, 36.03], [0.35, 3.28, 35.39], [0.35, 9.38, 34.99], [0.35, 6.05, 34.99], [2.61, 10.48, 34.38], [2.61, 4.96, 34.38], [2.61, 7.72, 33.99], [4.44, 3.28, 33.34], [1.48, 6.22, 33.34], [1.48, 9.22, 33.34], [0.35, 7.72, 32.7], [0.32, 4.97, 32.27], [0.33, 10.44, 32.25], [2.56, 6.08, 31.65], [2.61, 9.37, 31.69], [2.57, 3.34, 31.33], [4.44, 7.8, 30.72], [1.5, 10.64, 30.63], [1.43, 4.8, 30.62], [0.41, 3.23, 29.9], [0.38, 9.37, 29.57], [0.22, 6.04, 29.6], [2.64, 10.46, 29.0], [2.45, 4.98, 28.93], [2.54, 7.7, 28.23], [4.85, 12.35, 27.73], [1.18, 6.14, 27.86], [1.41, 9.36, 27.85], [0.25, 7.81, 27.22], [5.59, 5.37, 26.81], [0.31, 10.41, 26.74]], "relaxed_positions_A": [[1.78, 4.88, 6.76], [0.29, 3.35, 7.16], [4.67, 0.84, 6.66], [3.1, 9.41, 8.19], [2.88, 5.38, 8.55], [1.63, 3.46, 9.05], [4.57, 3.62, 8.78], [3.19, 1.59, 9.21], [0.79, 7.49, 9.43], [5.17, 6.52, 10.5], [0.09, 3.4, 10.83], [1.58, 1.47, 11.06], [4.52, 1.61, 11.14], [2.97, 8.54, 11.41], [2.23, 5.52, 11.63], [3.7, 4.49, 12.74], [2.96, 1.43, 12.97], [4.41, 8.43, 13.29], [1.45, 8.43, 13.29], [5.93, 6.57, 13.6], [0.74, 3.5, 13.84], [5.19, 2.51, 14.94], [2.96, 8.31, 15.18], [4.48, 6.45, 15.49], [1.51, 6.45, 15.49], [2.96, 4.59, 15.81], [2.22, 1.52, 16.04], [3.7, 0.53, 17.14], [5.93, 6.34, 17.38], [4.41, 4.47, 17.69], [1.45, 4.47, 17.69], [5.93, 2.61, 18.01], [3.7, 8.41, 18.24], [2.22, 7.42, 19.35], [2.96, 4.36, 19.58], [4.48, 2.49, 19.9], [1.51, 2.49, 19.9], [2.96, 0.63, 20.21], [5.19, 6.43, 20.45], [0.79, 5.47, 21.52], [5.9, 2.38, 21.78], [4.29, 0.55, 22.15], [1.32, 0.46, 22.07], [3.16, 7.56, 22.42], [3.82, 4.49, 22.72], [2.27, 3.36, 23.56], [2.7, 0.42, 24.02], [1.97, 7.46, 24.39], [4.97, 7.31, 24.2], [0.65, 5.52, 24.55], [5.32, 2.66, 24.85], [0.53, 1.31, 25.97], [3.83, 7.17, 26.15], [2.26, 5.51, 26.4], [4.74, 13.74, 6.76], [3.26, 12.21, 7.16], [1.7, 9.71, 6.66], [0.14, 0.54, 8.19], [5.84, 14.24, 8.55], [4.6, 12.33, 9.05], [1.6, 12.49, 8.78], [0.23, 10.46, 9.21], [3.75, 16.35, 9.43], [2.21, 15.38, 10.5], [3.06, 12.27, 10.83], [4.54, 10.33, 11.06], [1.56, 10.48, 11.14], [0.01, 17.4, 11.41], [5.19, 14.38, 11.63], [0.74, 13.36, 12.74], [5.93, 10.29, 12.97], [1.45, 17.29, 13.29], [4.41, 17.29, 13.29], [2.96, 15.43, 13.6], [3.7, 12.37, 13.84], [2.22, 11.38, 14.94], [5.93, 17.18, 15.18], [1.51, 15.31, 15.49], [4.48, 15.31, 15.49], [5.93, 13.45, 15.81], [5.19, 10.39, 16.04], [0.74, 9.4, 17.14], [2.96, 15.2, 17.38], [1.45, 13.34, 17.69], [4.41, 13.34, 17.69], [2.96, 11.47, 18.01], [0.74, 17.27, 18.24], [5.19, 16.28, 19.35], [5.93, 13.22, 19.58], [1.51, 11.36, 19.9], [4.48, 11.36, 19.9], [5.93, 9.49, 20.21], [2.22, 15.29, 20.45], [3.62, 14.22, 21.58], [3.01, 11.24, 21.79], [1.53, 9.35, 22.12], [4.55, 9.43, 22.18], [5.69, 16.36, 22.38], [0.6, 13.12, 22.65], [4.96, 12.39, 23.87], [0.24, 9.37, 24.07], [4.02, 16.19, 24.19], [1.07, 16.22, 24.29], [2.43, 14.39, 24.52], [2.32, 11.33, 24.78], [3.3, 10.06, 26.08], [5.15, 16.27, 26.16], [3.49, 14.6, 26.66], [2.6, 1.67, 45.17], [2.61, 13.73, 45.17], [3.15, 16.56, 44.42], [4.34, 12.12, 44.07], [1.91, 15.05, 44.08], [1.91, 0.35, 44.08], [0.61, 16.56, 44.12], [0.45, 14.01, 43.1], [0.45, 1.39, 43.1], [2.75, 14.88, 42.31], [2.75, 0.52, 42.31], [2.59, 12.13, 42.06], [4.67, 16.56, 41.71], [1.48, 1.75, 41.4], [1.48, 13.64, 41.4], [0.3, 12.13, 40.87], [0.34, 0.51, 40.36], [0.34, 14.89, 40.36], [2.61, 1.6, 39.75], [2.61, 13.8, 39.75], [2.61, 16.56, 39.35], [4.44, 12.13, 38.71], [1.48, 15.06, 38.71], [1.48, 0.34, 38.71], [0.35, 16.56, 38.07], [0.35, 13.8, 37.67], [0.35, 1.6, 37.67], [2.61, 14.89, 37.06], [2.61, 0.51, 37.07], [2.61, 12.13, 36.67], [4.44, 16.56, 36.02], [1.48, 1.77, 36.02], [1.48, 13.63, 36.02], [0.35, 12.13, 35.38], [0.35, 0.5, 34.98], [0.35, 14.89, 34.99], [2.61, 1.6, 34.38], [2.61, 13.8, 34.38], [2.61, 16.56, 33.98], [4.44, 12.13, 33.34], [1.48, 15.06, 33.34], [1.48, 0.34, 33.34], [0.35, 16.56, 32.7], [0.34, 13.87, 32.23], [0.33, 1.52, 32.21], [2.67, 14.88, 31.74], [2.66, 0.52, 31.74], [2.56, 12.1, 31.42], [4.63, 16.55, 30.8], [1.57, 1.77, 30.64], [1.58, 13.63, 30.66], [0.42, 12.17, 29.97], [0.77, 0.45, 29.4], [0.69, 14.96, 29.48], [3.01, 1.64, 29.23], [2.87, 13.63, 29.14], [3.19, 16.44, 28.7], [4.38, 3.31, 27.79], [2.03, 14.92, 27.94], [2.25, 0.31, 28.02], [1.24, 16.62, 27.19], [0.76, 14.15, 26.7], [3.49, 0.54, 26.58], [2.6, 10.53, 45.17], [2.61, 4.87, 45.17], [3.15, 7.7, 44.42], [4.34, 3.26, 44.07], [1.91, 6.18, 44.08], [1.91, 9.21, 44.08], [0.61, 7.7, 44.12], [0.45, 5.14, 43.1], [0.45, 10.25, 43.1], [2.75, 6.01, 42.31], [2.75, 9.39, 42.31], [2.59, 3.27, 42.06], [4.67, 7.7, 41.71], [1.48, 10.62, 41.4], [1.48, 4.78, 41.4], [0.3, 3.27, 40.87], [0.34, 9.37, 40.36], [0.34, 6.02, 40.36], [2.61, 10.46, 39.75], [2.61, 4.94, 39.75], [2.61, 7.7, 39.35], [4.44, 3.27, 38.71], [1.48, 6.2, 38.71], [1.48, 9.2, 38.71], [0.35, 7.7, 38.07], [0.35, 4.94, 37.67], [0.35, 10.46, 37.67], [2.61, 6.03, 37.06], [2.61, 9.37, 37.07], [2.61, 3.27, 36.67], [4.44, 7.7, 36.02], [1.48, 10.63, 36.02], [1.48, 4.77, 36.02], [0.35, 3.27, 35.38], [0.35, 9.37, 34.98], [0.35, 6.03, 34.99], [2.61, 10.46, 34.38], [2.61, 4.94, 34.38], [2.61, 7.7, 33.98], [4.44, 3.27, 33.34], [1.48, 6.2, 33.34], [1.48, 9.2, 33.34], [0.35, 7.7, 32.7], [0.32, 4.94, 32.3], [0.33, 10.43, 32.27], [2.56, 6.05, 31.66], [2.6, 9.37, 31.71], [2.56, 3.31, 31.35], [4.4, 7.8, 30.66], [1.49, 10.62, 30.64], [1.42, 4.78, 30.64], [0.39, 3.21, 29.94], [0.37, 9.36, 29.59], [0.2, 6.03, 29.64], [2.63, 10.43, 29.03], [2.41, 4.95, 28.95], [2.51, 7.67, 28.29], [4.86, 12.36, 27.71], [1.15, 6.14, 27.89], [1.4, 9.34, 27.86], [0.23, 7.8, 27.25], [5.56, 5.37, 26.86], [0.29, 10.41, 26.78]], "largest_force_eV_per_A": 0.027}, "notes_on_the_results": {"warnings": ["LaOS's bare levels, and so the dipole, are those of its partly filled plane, and may be far from a real surface's. So may the line-up, where the crystals hardly bond.", "In the slab of BaSb₂O₆, the elements' potentials have shifted from the bulk's by amounts that differ by 0.29 eV, and their mean places its edges.", "The joined cell has rearranged, moving an atom of O in LaOS by 2.2 Å and an atom of O in BaSb₂O₆ by 3.3 Å, and another search could end elsewhere.", "Alone, the slab of LaOS has rearranged, moving an atom of S by 1.2 Å. Its bare levels are that slab's, and the work is measured against it."]}, "run_times": ["structure search with the learned potential PET-MAD and D3 (234 atoms): 700 s on 16 vCPUs (Intel Xeon).", "r²SCAN+rVV10 potentials and edges of a bulk crystal in our DFT code, 2 runs (9 to 12 atoms): 5 to 8 s each on 16 vCPUs (AMD EPYC).", "HSE06 band edges of a bulk crystal in our DFT code, 2 runs (9 to 12 atoms): 8 to 12 s each on 16 vCPUs (AMD EPYC).", "r²SCAN+rVV10 relaxation of a slab in our DFT code, 3 runs (108 to 234 atoms): 173 to 1,531 s each on 16 vCPUs (AMD EPYC).", "r²SCAN+rVV10 single point of a slab in our DFT code, 3 runs (108 to 234 atoms): 112 to 491 s each on 16 vCPUs (AMD EPYC)."]}